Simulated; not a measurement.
{"material": "Pnnm FeSe₂(001) on Cmcm BaPdS₂(110)", "family": "junctions of semiconductors and insulators", "design": {"substrate": "BaPdS2", "film": "FeSe2", "fit": 1}, "method": "One abrupt interface between two stoichiometric slabs in vacuum, at 0 K, with the film strained to the substrate. Indices are on the axes of each space group's standard setting. Each crystal was relaxed beforehand in r²SCAN+rVV10 in VASP. The learned potential PET-MAD ranked its faces and endings, and with D3 chose the arrangement, and but for magnetic metals and some other magnets set the film's thinning and inner displacements and each slab's far face, which DFT holds as they are. r²SCAN+rVV10 in our DFT code (PAW, 480 eV, dipole correction) relaxed up to 6 Å on each side of the interface, and the same atoms of each slab alone, for up to three pairs of endings. The values are those of the pair with the highest work of separation less the cost of its two cuts, which is the potential's less what the bare slabs gain in DFT. Band edges are those of the unstrained bulk crystals in HSE06, plus any spin–orbit shift, lined up by the atoms' potentials in each slab's middle, and followed to the interface along any field there. The spin–orbit shifts of BaPdS₂ and FeSe₂ are from r²SCAN in VASP.", "check_against_measurements": {"summary": "The valence offsets were compared with published measurements on 103 pairs, whatever face was measured, and the conduction offsets on 40, many of them derived from measured gaps. They were 0.91 and 0.93 eV off (root mean square). Half of the valence offsets were within 0.38 eV, but 19 missed by over 1 eV, and the worst by 3.9 eV. Sorted afterwards, those with a face that is said to be made neutral by a partly filled plane, or with a warning of a field, did no better than predicting no change, and those with a gap of over 6 eV were about 1.2 eV off. The work and the dipole are unchecked. About a fifth of the library was added after this comparison: most of its magnets, ordered alloys and semimetals, every crystal of over 24 atoms, and those with Pr, Nd or a noble gas.", "properties": {"valence offset": {"bar": "missed, with a mean error in a change of 0.92 eV, against a bar of 0.35 and 1.76 for predicting no change", "least_change_taken_as_resolved": "0.95 eV"}, "conduction offset": {"bar": "missed, with a mean error in a change of 0.70 eV, against a bar of 0.35 and 1.42 for predicting no change", "least_change_taken_as_resolved": "0.95 eV"}}}, "warnings": ["Nothing tests how far the two crystals would react in time, or whether this interface could be grown. Other faces, endings or oxygen contents can give very different values."], "caution": "Some of these results are doubtful; see the notes after them.", "substrate": {"formula": "BaPdS2", "space_group": "Cmcm", "lattice_lengths_A": [6.777, 10.667, 5.605], "face": "(110)", "cells_in_the_ending": 1, "outer_planes_before_relaxing": "BaS, S at 1.2 Å, Pd₂ at 2.0 Å, S at 2.8 Å", "on_the_relaxed_bare_face": "each element's outermost atom lies at a depth of 0.0 Å for S, 0.2 Å for Ba and 1.9 Å for Pd", "hse06_gap_eV": 1.2, "r2scan_rvv10_gap_without_spin_orbit_coupling_eV": 0.33, "spin_orbit_coupling_included": true, "bare_ionisation_energy_eV": 4.14, "bare_electron_affinity_eV": 2.94}, "film": {"formula": "FeSe2", "space_group": "Pnnm", "lattice_lengths_A": [4.77, 5.745, 3.572], "face": "(001)", "cells_in_the_ending": 1, "outer_planes_before_relaxing": "FeSe₂, FeSe₂ at 1.8 Å", "on_the_relaxed_bare_face": "each element's outermost atom lies at a depth of 0.0 Å for Se and 0.3 Å for Fe", "note": "The lattice lengths are the unstrained crystal's, and the bare levels the strained film's.", "hse06_gap_eV": 1.55, "r2scan_rvv10_gap_without_spin_orbit_coupling_eV": 0.79, "spin_orbit_coupling_included": true, "bare_ionisation_energy_eV": 5.59, "bare_electron_affinity_eV": 4.03}, "fit": "4 cells of FeSe₂(001) on 3 of BaPdS₂(110), with [010] along [001], in 106.2 Å² and 252 atoms; the film is strained by −0.7% and −2.4% in the plane and +0.7% along its normal", "values": {"valence_offset_eV": 0.34, "conduction_offset_eV": 0.69, "work_of_separation_J_per_m2": 0.6, "shortest_distance_across_A": 2.21, "interface_dipole_eV": 1.78, "alignment": "staggered (type II), with the lower conduction edge in BaPdS₂ and the higher valence edge in FeSe₂"}, "standard_errors": {}, "definitions": {"valence_offset_eV": "The film's valence edge less the substrate's.", "conduction_offset_eV": "The film's conduction edge less the substrate's.", "work_of_separation_J_per_m2": "The energy to part the interface into two relaxed slabs, with the film still strained.", "shortest_distance_across_A": "The shortest distance between an atom of the substrate and one of the film.", "interface_dipole_eV": "How far joining raises the film's levels against the substrate's, from where a common vacuum level puts them."}, "search": ["the learned potential PET-MAD, with D3's dispersion, relaxed 32 placings, and has a work of separation of 0.65 J/m² for this one", "BaPdS₂ ends, before relaxing and in one cell of its face, in BaS, S at 1.2 Å, Pd₂ at 2.0 Å, S at 2.8 Å", "FeSe₂ ends, before relaxing and in one cell of its face, in FeSe₂, FeSe₂ at 1.8 Å"], "other_endings": [], "bonding": "shortest distance across 2.21 Å (Fe–S, the film's atom first); contacts within 1.17 times their covalent radii and 0.7 Å of both atoms' shortest: Fe–S 2.8 per nm² at 2.21–2.56 Å, Fe–Ba 2.8 per nm² at 3.03–3.14 Å, Se–Ba 5.6 per nm² at 3.28–3.75 Å", "structure": {"cell_A": [[5.605, 0.0, 0.0], [0.0, 18.956, 0.0], [0.0, 0.0, 60.48]], "symbols": "Ba S S Pd Pd S S Ba Ba S S Pd Pd S S Ba Ba S S Pd Pd S S Ba Ba S S Pd Pd S S Ba Ba S S Pd Pd S S Ba Ba S S Pd Pd S S Ba Ba S S Pd Pd S S Ba Ba S S Pd Pd S S Ba Ba S S Pd Pd S S Ba Ba S S Pd Pd S S Ba Ba S S Pd Pd S S Ba Ba S S Pd Pd S S Ba Fe Se Se Fe Se Se Fe Se Se Fe Se Se Fe Se Se Fe Se Se Fe Se Se Fe Se Se Fe Se Se Fe Se Se Fe Se Se Fe Se Se Fe Se Se Fe Se Se Fe Se Se Fe Se Se Fe Se Se Fe Se Se Fe Se Se Fe Se Se Fe Se Se Fe Se Se Fe Se Se Fe Se Se Fe Se Se Fe Se Se Fe Se Se Fe Se Se Fe Se Se Fe Se Se Fe Se Se Fe Se Se Fe Se Se Fe Se Se Fe Se Se Fe Se Se Fe Se Se Fe Se Se Fe Se Se Fe Se Se Fe Se Se Fe Se Se Fe Se Se Fe Se Se Fe Se Se Fe Se Se Fe Se Se Fe Se Se Fe Se Se Fe Se Se Fe Se Se Fe Se Se", "substrate_atoms": 96, "positions_from_the_learned_potential_A": [[4.21, 1.13, 8.09], [4.2, 4.35, 7.88], [1.4, 6.27, 8.91], [2.8, 4.51, 9.76], [0.01, 4.5, 9.76], [4.21, 2.8, 10.63], [1.4, 4.59, 11.71], [1.4, 1.38, 11.81], [4.2, 4.12, 13.52], [4.2, 0.94, 13.61], [1.4, 2.68, 14.71], [2.8, 0.95, 15.52], [0.0, 0.95, 15.52], [4.2, 5.54, 16.32], [1.4, 0.96, 17.43], [1.4, 4.1, 17.52], [4.2, 0.49, 19.24], [4.2, 3.63, 19.33], [1.4, 5.36, 20.43], [2.8, 3.63, 21.24], [0.0, 3.63, 21.24], [4.2, 1.9, 22.04], [1.4, 3.64, 23.15], [1.4, 0.46, 23.24], [4.23, 3.22, 24.92], [4.13, 6.34, 24.98], [1.58, 1.85, 26.15], [3.03, 0.24, 27.13], [0.21, 0.17, 27.1], [4.06, 4.7, 27.73], [1.67, 0.31, 29.06], [1.19, 3.55, 28.6], [4.21, 7.45, 8.09], [4.2, 10.67, 7.88], [1.4, 12.59, 8.91], [2.8, 10.83, 9.76], [0.01, 10.82, 9.76], [4.21, 9.11, 10.63], [1.4, 10.91, 11.71], [1.4, 7.7, 11.81], [4.2, 10.44, 13.52], [4.2, 7.26, 13.61], [1.4, 9.0, 14.71], [2.8, 7.27, 15.52], [0.0, 7.27, 15.52], [4.2, 11.86, 16.32], [1.4, 7.27, 17.43], [1.4, 10.42, 17.52], [4.2, 6.81, 19.24], [4.2, 9.95, 19.33], [1.4, 11.68, 20.43], [2.8, 9.95, 21.24], [0.0, 9.95, 21.24], [4.2, 8.22, 22.04], [1.4, 9.96, 23.15], [1.4, 6.78, 23.24], [4.17, 9.54, 24.9], [4.1, 12.65, 25.13], [1.29, 8.12, 26.02], [2.72, 6.44, 26.92], [5.5, 6.4, 26.94], [4.13, 10.87, 27.78], [1.32, 6.61, 28.81], [1.45, 9.65, 28.56], [4.21, 13.77, 8.09], [4.2, 16.99, 7.88], [1.4, 18.91, 8.91], [2.8, 17.15, 9.76], [0.01, 17.14, 9.76], [4.21, 15.43, 10.63], [1.4, 17.22, 11.71], [1.4, 14.02, 11.81], [4.2, 16.76, 13.52], [4.2, 13.58, 13.61], [1.4, 15.32, 14.71], [2.8, 13.59, 15.52], [0.0, 13.59, 15.52], [4.2, 18.18, 16.32], [1.4, 13.59, 17.43], [1.4, 16.73, 17.52], [4.2, 13.12, 19.24], [4.2, 16.27, 19.33], [1.4, 18.0, 20.43], [2.8, 16.27, 21.24], [0.0, 16.27, 21.24], [4.2, 14.54, 22.04], [1.4, 16.28, 23.15], [1.4, 13.1, 23.24], [4.24, 15.85, 24.97], [4.4, 0.05, 25.15], [1.32, 14.32, 26.15], [2.7, 12.62, 27.08], [5.5, 12.63, 27.08], [4.41, 17.4, 27.87], [1.24, 12.79, 29.04], [1.57, 16.13, 28.51], [1.41, 16.01, 52.3], [4.99, 0.82, 52.6], [3.43, 16.99, 52.59], [4.21, 18.39, 50.78], [0.65, 17.39, 50.72], [2.17, 0.43, 50.72], [1.41, 16.02, 48.96], [4.94, 0.78, 48.98], [3.49, 17.03, 48.97], [4.21, 18.39, 47.17], [0.68, 17.37, 47.17], [2.14, 0.45, 47.17], [1.41, 16.02, 45.37], [4.94, 0.79, 45.37], [3.49, 17.03, 45.37], [4.21, 18.39, 43.57], [0.68, 17.37, 43.57], [2.14, 0.45, 43.57], [1.41, 16.02, 41.78], [4.94, 0.79, 41.77], [3.49, 17.03, 41.77], [4.21, 18.39, 39.98], [0.68, 17.37, 39.97], [2.14, 0.45, 39.98], [1.41, 16.02, 38.18], [4.94, 0.79, 38.18], [3.49, 17.03, 38.18], [4.21, 18.39, 36.38], [0.68, 17.37, 36.38], [2.14, 0.45, 36.38], [1.41, 16.02, 34.6], [4.92, 0.83, 34.6], [3.48, 17.05, 34.61], [4.17, 18.43, 32.83], [0.61, 17.49, 32.93], [2.13, 0.48, 32.83], [1.38, 16.01, 31.56], [4.88, 0.77, 30.94], [3.36, 16.95, 31.17], [1.41, 1.8, 52.3], [4.99, 5.56, 52.6], [3.43, 2.77, 52.59], [4.21, 4.17, 50.78], [0.65, 3.17, 50.72], [2.17, 5.16, 50.72], [1.41, 1.8, 48.96], [4.94, 5.52, 48.98], [3.49, 2.82, 48.97], [4.21, 4.17, 47.17], [0.68, 3.16, 47.17], [2.14, 5.19, 47.17], [1.41, 1.8, 45.37], [4.94, 5.52, 45.37], [3.49, 2.81, 45.37], [4.21, 4.17, 43.57], [0.68, 3.16, 43.57], [2.14, 5.19, 43.57], [1.41, 1.8, 41.78], [4.94, 5.52, 41.77], [3.49, 2.81, 41.77], [4.21, 4.17, 39.98], [0.68, 3.16, 39.97], [2.14, 5.19, 39.98], [1.41, 1.8, 38.18], [4.94, 5.52, 38.18], [3.49, 2.81, 38.18], [4.21, 4.17, 36.38], [0.68, 3.16, 36.38], [2.14, 5.19, 36.38], [1.4, 1.82, 34.58], [4.94, 5.52, 34.56], [3.47, 2.84, 34.58], [4.2, 4.16, 32.75], [0.66, 3.13, 32.72], [2.13, 5.17, 32.74], [1.39, 1.65, 31.07], [4.93, 5.56, 31.02], [3.45, 2.73, 30.96], [1.41, 6.54, 52.3], [4.99, 10.3, 52.6], [3.43, 7.51, 52.59], [4.21, 8.91, 50.78], [0.65, 7.91, 50.72], [2.17, 9.9, 50.72], [1.41, 6.54, 48.96], [4.94, 10.26, 48.98], [3.49, 7.56, 48.97], [4.21, 8.91, 47.17], [0.68, 7.89, 47.17], [2.14, 9.93, 47.17], [1.41, 6.54, 45.37], [4.94, 10.26, 45.37], [3.49, 7.55, 45.37], [4.21, 8.91, 43.57], [0.68, 7.89, 43.57], [2.14, 9.93, 43.57], [1.41, 6.54, 41.78], [4.94, 10.26, 41.77], [3.49, 7.55, 41.77], [4.21, 8.91, 39.98], [0.68, 7.89, 39.97], [2.14, 9.93, 39.98], [1.41, 6.54, 38.18], [4.94, 10.26, 38.18], [3.49, 7.55, 38.18], [4.21, 8.91, 36.38], [0.68, 7.89, 36.38], [2.14, 9.93, 36.38], [1.41, 6.53, 34.55], [4.96, 10.24, 34.58], [3.49, 7.55, 34.55], [4.24, 8.92, 32.77], [0.7, 7.9, 32.75], [2.18, 9.94, 32.74], [1.4, 6.54, 31.03], [5.0, 10.35, 31.04], [3.5, 7.55, 30.94], [1.41, 11.27, 52.3], [4.99, 15.04, 52.6], [3.43, 12.25, 52.59], [4.21, 13.65, 50.78], [0.65, 12.65, 50.72], [2.17, 14.64, 50.72], [1.41, 11.28, 48.96], [4.94, 15.0, 48.98], [3.49, 12.3, 48.97], [4.21, 13.65, 47.17], [0.68, 12.63, 47.17], [2.14, 14.66, 47.17], [1.41, 11.28, 45.37], [4.94, 15.0, 45.37], [3.49, 12.29, 45.37], [4.21, 13.65, 43.57], [0.68, 12.63, 43.57], [2.14, 14.66, 43.57], [1.41, 11.28, 41.78], [4.94, 15.0, 41.77], [3.49, 12.29, 41.77], [4.21, 13.65, 39.98], [0.68, 12.63, 39.97], [2.14, 14.66, 39.98], [1.41, 11.28, 38.18], [4.94, 15.0, 38.18], [3.49, 12.29, 38.18], [4.21, 13.65, 36.38], [0.68, 12.63, 36.38], [2.14, 14.66, 36.38], [1.42, 11.26, 34.58], [4.94, 14.99, 34.59], [3.5, 12.26, 34.59], [4.25, 13.61, 32.82], [0.68, 12.6, 32.83], [2.2, 14.54, 32.92], [1.46, 11.41, 31.09], [4.99, 15.09, 31.02], [3.56, 12.29, 30.97]], "relaxed_positions_A": [[4.21, 1.13, 8.09], [4.2, 4.35, 7.88], [1.4, 6.27, 8.91], [2.8, 4.51, 9.76], [0.01, 4.5, 9.76], [4.21, 2.8, 10.63], [1.4, 4.59, 11.71], [1.4, 1.38, 11.81], [4.2, 4.12, 13.52], [4.2, 0.94, 13.61], [1.4, 2.68, 14.71], [2.8, 0.95, 15.52], [0.0, 0.95, 15.52], [4.2, 5.54, 16.32], [1.4, 0.96, 17.43], [1.4, 4.1, 17.52], [4.2, 0.49, 19.24], [4.2, 3.63, 19.33], [1.4, 5.36, 20.43], [2.8, 3.63, 21.24], [0.0, 3.63, 21.24], [4.2, 1.9, 22.04], [1.4, 3.64, 23.15], [1.4, 0.46, 23.24], [4.23, 3.22, 24.92], [4.15, 6.35, 25.02], [1.56, 1.82, 26.12], [3.0, 0.19, 27.11], [0.18, 0.15, 27.08], [4.07, 4.65, 27.7], [1.63, 0.32, 29.02], [1.23, 3.49, 28.6], [4.21, 7.45, 8.09], [4.2, 10.67, 7.88], [1.4, 12.59, 8.91], [2.8, 10.83, 9.76], [0.01, 10.82, 9.76], [4.21, 9.11, 10.63], [1.4, 10.91, 11.71], [1.4, 7.7, 11.81], [4.2, 10.44, 13.52], [4.2, 7.26, 13.61], [1.4, 9.0, 14.71], [2.8, 7.27, 15.52], [0.0, 7.27, 15.52], [4.2, 11.86, 16.32], [1.4, 7.27, 17.43], [1.4, 10.42, 17.52], [4.2, 6.81, 19.24], [4.2, 9.95, 19.33], [1.4, 11.68, 20.43], [2.8, 9.95, 21.24], [0.0, 9.95, 21.24], [4.2, 8.22, 22.04], [1.4, 9.96, 23.15], [1.4, 6.78, 23.24], [4.18, 9.54, 24.92], [4.1, 12.66, 25.14], [1.31, 8.11, 26.07], [2.73, 6.43, 26.94], [5.52, 6.35, 26.98], [4.13, 10.88, 27.77], [1.36, 6.52, 28.84], [1.47, 9.63, 28.61], [4.21, 13.77, 8.09], [4.2, 16.99, 7.88], [1.4, 18.91, 8.91], [2.8, 17.15, 9.76], [0.01, 17.14, 9.76], [4.21, 15.43, 10.63], [1.4, 17.22, 11.71], [1.4, 14.02, 11.81], [4.2, 16.76, 13.52], [4.2, 13.58, 13.61], [1.4, 15.32, 14.71], [2.8, 13.59, 15.52], [0.0, 13.59, 15.52], [4.2, 18.18, 16.32], [1.4, 13.59, 17.43], [1.4, 16.73, 17.52], [4.2, 13.12, 19.24], [4.2, 16.27, 19.33], [1.4, 18.0, 20.43], [2.8, 16.27, 21.24], [0.0, 16.27, 21.24], [4.2, 14.54, 22.04], [1.4, 16.28, 23.15], [1.4, 13.1, 23.24], [4.22, 15.83, 24.99], [4.39, 0.04, 25.16], [1.32, 14.33, 26.12], [2.71, 12.61, 27.05], [5.51, 12.64, 27.07], [4.38, 17.38, 27.87], [1.26, 12.77, 29.0], [1.53, 16.11, 28.5], [1.41, 16.01, 52.34], [4.99, 0.82, 52.64], [3.43, 16.98, 52.63], [4.21, 18.38, 50.82], [0.65, 17.38, 50.76], [2.16, 0.42, 50.76], [1.41, 16.01, 49.0], [4.93, 0.78, 49.02], [3.48, 17.03, 49.01], [4.21, 18.38, 47.21], [0.68, 17.37, 47.21], [2.13, 0.44, 47.21], [1.4, 16.01, 45.41], [4.93, 0.78, 45.41], [3.48, 17.02, 45.41], [4.21, 18.38, 43.61], [0.68, 17.37, 43.61], [2.13, 0.44, 43.61], [1.4, 16.01, 41.82], [4.93, 0.78, 41.81], [3.48, 17.02, 41.82], [4.21, 18.38, 40.02], [0.68, 17.37, 40.02], [2.13, 0.44, 40.02], [1.4, 16.01, 38.22], [4.93, 0.78, 38.22], [3.48, 17.02, 38.22], [4.21, 18.38, 36.42], [0.68, 17.37, 36.42], [2.13, 0.44, 36.42], [1.4, 16.01, 34.67], [4.91, 0.8, 34.63], [3.47, 17.04, 34.65], [4.16, 18.4, 32.85], [0.61, 17.42, 32.97], [2.12, 0.46, 32.88], [1.38, 16.0, 31.53], [4.85, 0.75, 30.96], [3.35, 16.97, 31.15], [1.41, 1.79, 52.34], [4.99, 5.56, 52.64], [3.43, 2.76, 52.63], [4.21, 4.16, 50.82], [0.65, 3.16, 50.76], [2.16, 5.16, 50.76], [1.41, 1.79, 49.0], [4.93, 5.51, 49.02], [3.48, 2.81, 49.01], [4.21, 4.16, 47.21], [0.68, 3.15, 47.21], [2.13, 5.18, 47.21], [1.4, 1.8, 45.41], [4.93, 5.52, 45.41], [3.48, 2.81, 45.41], [4.21, 4.16, 43.61], [0.68, 3.15, 43.61], [2.13, 5.18, 43.61], [1.4, 1.8, 41.82], [4.93, 5.52, 41.81], [3.48, 2.81, 41.82], [4.21, 4.16, 40.02], [0.68, 3.15, 40.02], [2.13, 5.18, 40.02], [1.4, 1.8, 38.22], [4.93, 5.52, 38.22], [3.48, 2.81, 38.22], [4.21, 4.16, 36.42], [0.68, 3.15, 36.42], [2.13, 5.18, 36.42], [1.4, 1.81, 34.63], [4.94, 5.51, 34.6], [3.46, 2.83, 34.62], [4.19, 4.16, 32.8], [0.65, 3.13, 32.79], [2.13, 5.19, 32.79], [1.37, 1.64, 31.13], [4.91, 5.53, 31.02], [3.44, 2.74, 31.0], [1.41, 6.53, 52.34], [4.99, 10.3, 52.64], [3.43, 7.5, 52.63], [4.21, 8.9, 50.82], [0.65, 7.9, 50.76], [2.16, 9.9, 50.76], [1.41, 6.53, 49.0], [4.93, 10.25, 49.02], [3.48, 7.55, 49.01], [4.21, 8.9, 47.21], [0.68, 7.89, 47.21], [2.13, 9.92, 47.21], [1.4, 6.53, 45.41], [4.93, 10.26, 45.41], [3.48, 7.55, 45.41], [4.21, 8.9, 43.61], [0.68, 7.89, 43.61], [2.13, 9.92, 43.61], [1.4, 6.53, 41.82], [4.93, 10.26, 41.81], [3.48, 7.55, 41.82], [4.21, 8.9, 40.02], [0.68, 7.89, 40.02], [2.13, 9.92, 40.02], [1.4, 6.53, 38.22], [4.93, 10.26, 38.22], [3.48, 7.55, 38.22], [4.21, 8.9, 36.42], [0.68, 7.89, 36.42], [2.13, 9.92, 36.42], [1.41, 6.53, 34.6], [4.96, 10.23, 34.62], [3.49, 7.55, 34.6], [4.24, 8.9, 32.82], [0.7, 7.88, 32.8], [2.18, 9.93, 32.81], [1.4, 6.55, 31.05], [5.01, 10.31, 31.06], [3.52, 7.55, 30.95], [1.41, 11.27, 52.34], [4.99, 15.04, 52.64], [3.43, 12.24, 52.63], [4.21, 13.64, 50.82], [0.65, 12.64, 50.76], [2.16, 14.64, 50.76], [1.41, 11.27, 49.0], [4.93, 14.99, 49.02], [3.48, 12.29, 49.01], [4.21, 13.64, 47.21], [0.68, 12.63, 47.21], [2.13, 14.66, 47.21], [1.4, 11.27, 45.41], [4.93, 15.0, 45.41], [3.48, 12.29, 45.41], [4.21, 13.64, 43.61], [0.68, 12.63, 43.61], [2.13, 14.66, 43.61], [1.4, 11.27, 41.82], [4.93, 15.0, 41.81], [3.48, 12.29, 41.82], [4.21, 13.64, 40.02], [0.68, 12.63, 40.02], [2.13, 14.66, 40.02], [1.4, 11.27, 38.22], [4.93, 15.0, 38.22], [3.48, 12.29, 38.22], [4.21, 13.64, 36.42], [0.68, 12.63, 36.42], [2.13, 14.66, 36.42], [1.42, 11.26, 34.63], [4.94, 14.98, 34.63], [3.51, 12.27, 34.62], [4.25, 13.61, 32.83], [0.69, 12.6, 32.86], [2.19, 14.58, 32.97], [1.48, 11.39, 31.14], [4.99, 15.06, 31.0], [3.59, 12.28, 30.96]], "largest_force_eV_per_A": 0.051}, "notes_on_the_results": {"warnings": ["Alone, the slab of FeSe₂ has states deep in its gap, as a face that isn't fully reconstructed does. Its bare levels, the dipole and the work may therefore be far from a real surface's, and so may the line-up where the crystals hardly bond.", "The comparison with measurements had no search of the whole zone, and took every spin–orbit shift from r²SCAN, so it doesn't test how the edges of FeSe₂ are found here."]}, "run_times": ["structure search with the learned potential PET-MAD and D3 (252 atoms): 546 s on 16 vCPUs (AMD EPYC).", "r²SCAN+rVV10 potentials and edges of a bulk crystal in our DFT code, 2 runs (6 to 8 atoms): 6 to 9 s each on 16 vCPUs (AMD EPYC, Intel Xeon).", "HSE06 band edges of a bulk crystal in our DFT code, 2 runs (6 to 8 atoms): 12 s each on 16 vCPUs (AMD EPYC).", "r²SCAN+rVV10 relaxation of a slab in our DFT code (252 atoms): 2,736 s on 60 vCPUs (Intel Xeon).", "r²SCAN+rVV10 single point of a slab in our DFT code (252 atoms): 479 s on 60 vCPUs (Intel Xeon).", "r²SCAN+rVV10 relaxation of a slab in our DFT code, 2 runs (96 to 156 atoms): 230 to 840 s each on 16 vCPUs (Intel Xeon).", "r²SCAN+rVV10 single point of a slab in our DFT code, 2 runs (96 to 156 atoms): 104 to 232 s each on 16 vCPUs (Intel Xeon).", "HSE06 band edges of BaPdS₂, at listed points and over the zone, in our DFT code (8 atoms): 16 s on 16 vCPUs (AMD EPYC).", "HSE06 band edges of FeSe₂, at listed points and over the zone, in our DFT code (6 atoms): 11 s on 16 vCPUs (AMD EPYC)."]}